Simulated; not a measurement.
{"material": "I4/mcm Mo₅Ge₃(110) on Fd-3m Si(111)", "family": "metals on semiconductors and insulators", "design": {"substrate": "Si", "film": "Mo5Ge3", "fit": 1}, "method": "One abrupt interface between two stoichiometric slabs in vacuum, at 0 K, with the film strained to the substrate. Indices are on the axes of each space group's standard setting. Each crystal was relaxed beforehand in r²SCAN+rVV10 in VASP. The learned potential PET-MAD ranked its faces and endings, and with D3 chose the arrangement, and but for magnetic metals and some other magnets set the film's thinning and inner displacements and each slab's far face, which DFT holds as they are. r²SCAN+rVV10 in our DFT code (PAW, 480 eV, dipole correction) relaxed up to 6 Å on each side of the interface, and the same atoms of each slab alone, for up to three pairs of endings. The values are those of the pair with the highest work of separation less the cost of its two cuts, which is the potential's less what the bare slabs gain in DFT. Band edges are those of the unstrained bulk crystals in HSE06, plus any spin–orbit shift from r²SCAN in VASP, lined up by the atoms' potentials in each slab's middle, and followed to the interface along any field there.", "check_against_measurements": {"summary": "The barriers were compared with published measurements on 249 pairs, whatever face was measured and with a pair's two barriers related by its measured gap, and were 0.45 eV off for electrons and 0.53 for holes (root mean square), with the largest misses on wide gaps. Their differences between two substrates under one metal beat predicting none, though for electrons only narrowly without the gaps of over 5 eV, but those between two metals on one substrate didn't: they were 0.44 eV off against 0.38, though 70% of those measured at 0.2 eV or more had the right sign. The works were compared with those of 62 pairs, mostly from liquid drops on ceramics or glass and then raised by 28% (the median by which the solid metals' calculated surface energies exceed their liquids' measured surface tensions), and were 0.76 J/m² too high on average, most of all on nitrides, SiC and diamond, and their differences were worse than predicting none (1.04 against 0.54 J/m²). The dipole is unchecked. Where two metals' barriers were calculated to differ by 0.65 eV or more, the measured difference was typically a third of that, so a ranking of metals is the calculation's, and may not hold in real contacts. The 25 electron barriers that were calculated at 0.6 eV or less, with 1.5 eV or more for holes, were 0.5 eV too low on average. About a fifth of the library was added after this comparison: most of its magnets, ordered alloys and semimetals, every crystal of over 24 atoms, and those with Pr, Nd or a noble gas. Eleven electron barriers with those metals, seven of them Cr's, were then 0.77 eV off, or 0.43 without Cr on BN, which was 2.2 eV too low. Three more were stopped unfinished.", "properties": {"electron barrier": {"bar": "missed, with an error in a change of substrate of 0.63 eV, against a bar of 0.40 and 1.31 for predicting no change", "least_change_taken_as_resolved": "0.65 eV"}, "hole barrier": {"bar": "missed, with an error in a change of substrate of 0.80 eV, against a bar of 0.40 and 1.71 for predicting no change", "least_change_taken_as_resolved": "0.8 eV"}}, "failed": {"a barrier's change between two metals on one substrate": "an error of 0.44 eV, against a bar of 0.40 and 0.38 for predicting no change", "work of separation": "an error in a change of 1.04 J/m², against a bar of 0.45 and 0.54 for predicting no change"}}, "warnings": ["Nothing tests whether the two crystals would react, or whether this interface could be grown. Other faces, endings or oxygen contents can give very different values."], "caution": "Some of these results are doubtful; see the notes after them.", "substrate": {"formula": "Si", "space_group": "Fd-3m", "lattice_lengths_A": [5.431, 5.431, 5.431], "face": "(111)", "cells_in_the_ending": 1, "outer_planes_before_relaxing": "Si, Si at 0.8 Å", "hse06_gap_eV": 1.12, "r2scan_rvv10_gap_without_spin_orbit_coupling_eV": 0.72, "spin_orbit_coupling_included": false}, "film": {"formula": "Mo5Ge3", "space_group": "I4/mcm", "lattice_lengths_A": [9.832, 9.832, 4.953], "face": "(110)", "cells_in_the_ending": 1, "outer_planes_before_relaxing": "Mo₂Ge, Mo₂ at 1.1 Å, Mo₂Ge₂ at 2.4 Å", "note": "The lattice lengths are the unstrained crystal's, and the bare levels the strained film's.", "bare_work_function_eV": 4.51}, "fit": "3 cells of Mo₅Ge₃(110) on 8 of Si(111), with [1-1-3] along [2-31], in 102.2 Å² and 232 atoms; the film is strained by +3.4% and −4.3% in the plane and +0.9% along its normal", "values": {"electron_barrier_eV": 0.44, "hole_barrier_eV": 0.68, "shortest_distance_across_A": 2.33}, "standard_errors": {}, "definitions": {"electron_barrier_eV": "The substrate's conduction edge less the Fermi level.", "hole_barrier_eV": "The Fermi level less the substrate's valence edge.", "shortest_distance_across_A": "The shortest distance between an atom of the substrate and one of the film."}, "search": ["the learned potential PET-MAD, with D3's dispersion, relaxed 30 placings of 3 pairs of endings, and has a work of separation of 3.21 J/m² for this one", "Si ends, before relaxing and in one cell of its face, in Si, Si at 0.8 Å", "Mo₅Ge₃ ends, before relaxing and in one cell of its face, in Mo₂Ge, Mo₂ at 1.1 Å, Mo₂Ge₂ at 2.4 Å"], "bonding": "shortest distance across 2.33 Å (Ge–Si, the film's atom first); contacts within 1.17 times their covalent radii and 0.7 Å of both atoms' shortest: Ge–Si 2.9 per nm² at 2.33–2.64 Å, Mo–Si 23.5 per nm² at 2.50–3.02 Å", "structure": {"cell_A": [[-1.92, 9.977, 0.0], [-9.601, -3.326, 0.0], [0.0, 0.0, 51.84]], "symbols": "Si Si Si Si Si Si Si Si Si Si Si Si Si Si Si Si H Si Si Si Si Si Si Si Si Si Si Si Si Si Si Si Si H Si Si Si Si Si Si Si Si Si Si Si Si Si Si Si Si H Si Si Si Si Si Si Si Si Si Si Si Si Si Si Si Si H Si Si Si Si Si Si Si Si Si Si Si Si Si Si Si Si H Si Si Si Si Si Si Si Si Si Si Si Si Si Si Si Si H Si Si Si Si Si Si Si Si Si Si Si Si Si Si Si Si H Si Si Si Si Si Si Si Si Si Si Si Si Si Si Si Si H Ge Ge Mo Mo Ge Mo Mo Mo Mo Ge Ge Mo Mo Ge Mo Mo Ge Ge Mo Mo Ge Mo Mo Mo Mo Ge Ge Mo Mo Ge Mo Mo Ge Ge Mo Mo Ge Mo Mo Mo Mo Ge Ge Mo Mo Ge Mo Mo Ge Ge Mo Mo Ge Mo Mo Mo Mo Ge Ge Mo Mo Ge Mo Mo Ge Ge Mo Mo Ge Mo Mo Mo Mo Ge Ge Mo Mo Ge Mo Mo Ge Ge Mo Mo Ge Mo Mo Mo Mo Ge Ge Mo Mo Ge Mo Mo", "substrate_atoms": 136, "positions_from_the_learned_potential_A": [[-7.67, 0.0, 8.06], [-5.75, 1.11, 8.82], [-5.75, 1.11, 11.17], [-7.67, 2.22, 11.95], [-7.68, 2.22, 14.29], [-7.68, -0.0, 15.08], [-7.68, -0.0, 17.43], [-5.76, 1.11, 18.21], [-5.76, 1.11, 20.56], [-7.68, 2.22, 21.35], [-7.68, 2.22, 23.7], [-7.68, -0.0, 24.48], [-7.69, -0.01, 26.79], [-5.76, 1.12, 27.44], [-5.64, 1.06, 29.71], [-7.42, 1.92, 30.98], [-7.67, 0.01, 6.57], [-9.59, 3.33, 8.06], [-7.67, 4.44, 8.82], [-7.67, 4.44, 11.17], [-9.59, 5.55, 11.95], [-9.6, 5.54, 14.29], [-9.6, 3.33, 15.08], [-9.6, 3.33, 17.43], [-7.68, 4.43, 18.21], [-7.68, 4.43, 20.56], [-9.6, 5.54, 21.35], [-9.6, 5.54, 23.7], [-9.6, 3.33, 24.48], [-9.62, 3.33, 26.86], [-7.7, 4.39, 27.72], [-7.54, 4.25, 30.12], [-9.63, 5.35, 30.47], [-9.59, 3.33, 6.57], [-3.83, 0.0, 8.06], [-1.91, 1.11, 8.82], [-1.91, 1.11, 11.17], [-3.83, 2.22, 11.95], [-3.84, 2.22, 14.29], [-3.84, -0.0, 15.08], [-3.84, -0.0, 17.43], [-1.92, 1.11, 18.21], [-1.92, 1.11, 20.56], [-3.84, 2.22, 21.35], [-3.84, 2.22, 23.7], [-3.84, -0.0, 24.48], [-3.8, -0.01, 26.86], [-1.89, 1.15, 27.71], [-1.74, 1.01, 30.09], [-3.75, 2.21, 30.48], [-3.83, 0.01, 6.57], [-5.75, 3.33, 8.06], [-3.83, 4.44, 8.82], [-3.83, 4.44, 11.17], [-5.75, 5.55, 11.95], [-5.76, 5.54, 14.29], [-5.76, 3.33, 15.08], [-5.76, 3.33, 17.43], [-3.84, 4.43, 18.21], [-3.84, 4.43, 20.56], [-5.76, 5.54, 21.35], [-5.76, 5.54, 23.7], [-5.76, 3.33, 24.48], [-5.8, 3.35, 26.8], [-3.9, 4.44, 27.62], [-3.8, 4.54, 29.96], [-5.74, 5.48, 31.17], [-5.75, 3.33, 6.57], [-7.67, 6.66, 8.06], [-5.75, 7.76, 8.82], [-5.75, 7.76, 11.17], [-5.75, -1.11, 11.95], [-5.76, -1.11, 14.29], [-7.68, 6.65, 15.08], [-7.68, 6.65, 17.43], [-5.76, 7.76, 18.21], [-5.76, 7.76, 20.56], [-5.76, -1.11, 21.35], [-5.76, -1.11, 23.7], [-7.68, 6.65, 24.48], [-7.72, 6.61, 26.88], [-5.79, 7.72, 27.62], [-5.6, 7.56, 29.95], [-5.67, -1.18, 30.37], [-7.67, 6.66, 6.57], [-9.59, -3.32, 8.06], [-7.67, -2.21, 8.82], [-7.67, -2.21, 11.17], [-9.59, -1.11, 11.95], [-9.6, -1.11, 14.29], [-11.52, 6.65, 15.08], [-11.52, 6.65, 17.43], [-7.68, -2.22, 18.21], [-7.68, -2.22, 20.56], [-9.6, -1.11, 21.35], [-9.6, -1.11, 23.7], [0.0, 0.0, 24.48], [-0.03, 0.05, 26.81], [-7.72, -2.19, 27.62], [-7.72, -2.27, 29.98], [-9.43, -0.99, 31.21], [-9.59, -3.32, 6.57], [-1.91, 3.33, 8.06], [-9.59, 1.11, 8.82], [-9.59, 1.11, 11.17], [-1.91, 5.55, 11.95], [-1.92, 5.54, 14.29], [-1.92, 3.33, 15.08], [-1.92, 3.33, 17.43], [-9.6, 1.11, 18.21], [-9.6, 1.11, 20.56], [-1.92, 5.54, 21.35], [-1.92, 5.54, 23.7], [-1.92, 3.33, 24.48], [-1.93, 3.34, 26.88], [-9.57, 1.1, 27.61], [-9.39, 1.08, 29.95], [-1.75, 5.64, 30.36], [-1.91, 3.33, 6.57], [-3.83, 6.66, 8.06], [-1.91, 7.76, 8.82], [-1.91, 7.76, 11.17], [-3.83, 8.87, 11.95], [-3.84, 8.87, 14.29], [-3.84, 6.65, 15.08], [-3.84, 6.65, 17.43], [-1.92, 7.76, 18.21], [-1.92, 7.76, 20.56], [-3.84, 8.87, 21.35], [-3.84, 8.87, 23.7], [-3.84, 6.65, 24.48], [-3.89, 6.64, 26.81], [-1.99, 7.8, 27.51], [-2.09, 7.85, 29.83], [-3.92, 8.81, 31.07], [-3.83, 6.66, 6.57], [-9.32, -1.03, 45.26], [-8.04, 1.19, 45.27], [-5.68, 1.29, 44.15], [-3.36, -0.04, 44.15], [-5.8, -1.59, 44.33], [-5.75, 7.25, 43.16], [-7.78, -0.45, 43.15], [-5.18, -0.5, 41.81], [-3.86, 1.77, 41.81], [-6.46, 1.75, 41.79], [-2.58, -0.49, 41.79], [-7.82, -0.42, 40.39], [-5.71, 7.23, 40.4], [-5.8, -1.59, 39.45], [-3.4, -0.02, 39.39], [-5.65, 1.28, 39.39], [-8.05, 1.19, 38.3], [-9.32, -1.03, 38.31], [-6.93, -0.94, 37.24], [-6.59, 7.75, 37.23], [-4.52, 0.63, 37.18], [-2.5, -0.54, 36.2], [-6.55, 1.79, 36.21], [-3.91, 1.72, 34.83], [-5.14, -0.46, 34.83], [-7.69, -0.44, 34.85], [-5.79, 7.28, 34.84], [-6.59, 1.76, 33.42], [-2.49, -0.5, 33.45], [-4.55, 0.65, 32.46], [-6.39, 7.79, 32.4], [-7.03, -0.99, 32.46], [-6.76, 3.4, 45.26], [-5.48, 5.62, 45.27], [-3.12, 5.73, 44.15], [-10.4, 1.07, 44.15], [-3.24, 2.85, 44.33], [-1.27, 1.71, 43.16], [-5.22, 3.99, 43.15], [-2.62, 3.93, 41.81], [-1.3, 6.2, 41.81], [-3.9, 6.19, 41.79], [-9.62, 0.62, 41.79], [-5.26, 4.01, 40.39], [-1.23, 1.68, 40.4], [-3.24, 2.85, 39.45], [-10.44, 1.09, 39.39], [-3.09, 5.71, 39.39], [-5.49, 5.62, 38.3], [-6.76, 3.4, 38.31], [-4.37, 3.5, 37.23], [-2.12, 2.2, 37.24], [-1.94, 5.09, 37.18], [-9.57, 0.56, 36.16], [-3.96, 6.23, 36.17], [-1.32, 6.16, 34.78], [-2.64, 3.97, 34.87], [-5.24, 3.91, 34.85], [-1.34, 1.75, 34.86], [-3.99, 6.27, 33.45], [-9.52, 0.51, 33.47], [-1.98, 4.96, 32.56], [-2.08, 2.12, 32.47], [-4.35, 3.63, 32.49], [-4.2, 7.84, 45.26], [-1.0, 0.08, 45.27], [-10.16, 6.84, 44.15], [-7.84, 5.5, 44.15], [-10.28, 3.96, 44.33], [-8.31, 2.81, 43.16], [-2.66, 8.42, 43.15], [-9.66, 5.04, 41.81], [-8.34, 7.31, 41.81], [-9.02, -2.68, 41.79], [-7.06, 5.05, 41.79], [-2.7, 8.45, 40.39], [-8.27, 2.79, 40.4], [-10.28, 3.96, 39.45], [-7.88, 5.53, 39.39], [-10.13, 6.82, 39.39], [-1.01, 0.08, 38.3], [-4.2, 7.84, 38.31], [-1.81, 7.93, 37.21], [-9.16, 3.3, 37.21], [-9.02, 6.16, 37.18], [-7.0, 5.03, 36.19], [-9.09, -2.63, 36.17], [-8.35, 7.29, 34.86], [-9.62, 5.09, 34.81], [-2.6, 8.41, 34.79], [-8.36, 2.82, 34.8], [-9.14, -2.61, 33.5], [-6.96, 4.98, 33.39], [-8.94, 6.33, 32.55], [-8.89, 3.49, 32.39], [-1.82, 7.83, 32.39]], "relaxed_positions_A": [[-7.67, 0.0, 8.06], [-5.75, 1.11, 8.82], [-5.75, 1.11, 11.17], [-7.67, 2.22, 11.95], [-7.68, 2.22, 14.29], [-7.68, 0.0, 15.08], [-7.68, 0.0, 17.43], [-5.76, 1.11, 18.21], [-5.76, 1.11, 20.56], [-7.68, 2.22, 21.35], [-7.68, 2.22, 23.7], [-7.68, 0.0, 24.48], [-7.68, -0.02, 26.79], [-5.76, 1.11, 27.51], [-5.66, 1.05, 29.82], [-7.47, 1.98, 31.02], [-7.67, 0.01, 6.57], [-9.59, 3.33, 8.06], [-7.67, 4.44, 8.82], [-7.67, 4.44, 11.17], [-9.59, 5.55, 11.95], [-9.6, 5.54, 14.29], [-9.6, 3.33, 15.08], [-9.6, 3.33, 17.43], [-7.68, 4.43, 18.21], [-7.68, 4.43, 20.56], [-9.6, 5.54, 21.35], [-9.6, 5.54, 23.7], [-9.6, 3.33, 24.48], [-9.61, 3.32, 26.86], [-7.7, 4.39, 27.71], [-7.53, 4.27, 30.1], [-9.61, 5.36, 30.6], [-9.59, 3.33, 6.57], [-3.83, 0.0, 8.06], [-1.91, 1.11, 8.82], [-1.91, 1.11, 11.17], [-3.83, 2.22, 11.95], [-3.84, 2.22, 14.29], [-3.84, 0.0, 15.08], [-3.84, 0.0, 17.43], [-1.92, 1.11, 18.21], [-1.92, 1.11, 20.56], [-3.84, 2.22, 21.35], [-3.84, 2.22, 23.7], [-3.84, 0.0, 24.48], [-3.8, 0.0, 26.88], [-1.89, 1.14, 27.74], [-1.69, 1.0, 30.15], [-3.72, 2.21, 30.54], [-3.83, 0.01, 6.57], [-5.75, 3.33, 8.06], [-3.83, 4.44, 8.82], [-3.83, 4.44, 11.17], [-5.75, 5.55, 11.95], [-5.76, 5.54, 14.29], [-5.76, 3.33, 15.08], [-5.76, 3.33, 17.43], [-3.84, 4.43, 18.21], [-3.84, 4.43, 20.56], [-5.76, 5.54, 21.35], [-5.76, 5.54, 23.7], [-5.76, 3.33, 24.48], [-5.8, 3.34, 26.81], [-3.9, 4.43, 27.63], [-3.82, 4.53, 29.99], [-5.75, 5.48, 31.17], [-5.75, 3.33, 6.57], [-7.67, 6.66, 8.06], [-5.75, 7.76, 8.82], [-5.75, 7.76, 11.17], [-5.75, -1.11, 11.95], [-5.76, -1.11, 14.29], [-7.68, 6.65, 15.08], [-7.68, 6.65, 17.43], [-5.76, 7.76, 18.21], [-5.76, 7.76, 20.56], [-5.76, -1.11, 21.35], [-5.76, -1.11, 23.7], [-7.68, 6.65, 24.48], [-7.71, 6.61, 26.88], [-5.77, 7.74, 27.64], [-5.61, 7.58, 30.0], [-5.73, -1.22, 30.44], [-7.67, 6.66, 6.57], [-9.59, -3.32, 8.06], [-7.67, -2.21, 8.82], [-7.67, -2.21, 11.17], [-9.59, -1.11, 11.95], [-9.6, -1.11, 14.29], [-11.52, 6.65, 15.08], [-11.52, 6.65, 17.43], [-7.68, -2.22, 18.21], [-7.68, -2.22, 20.56], [-9.6, -1.11, 21.35], [-9.6, -1.11, 23.7], [0.0, 0.0, 24.48], [-0.04, 0.03, 26.81], [-7.73, -2.23, 27.59], [-7.74, -2.31, 29.94], [-9.38, -1.02, 31.21], [-9.59, -3.32, 6.57], [-1.91, 3.33, 8.06], [-9.59, 1.11, 8.82], [-9.59, 1.11, 11.17], [-1.91, 5.55, 11.95], [-1.92, 5.54, 14.29], [-1.92, 3.33, 15.08], [-1.92, 3.33, 17.43], [-9.6, 1.11, 18.21], [-9.6, 1.11, 20.56], [-1.92, 5.54, 21.35], [-1.92, 5.54, 23.7], [-1.92, 3.33, 24.48], [-1.93, 3.33, 26.88], [-9.57, 1.09, 27.59], [-9.38, 1.03, 29.92], [-1.75, 5.6, 30.34], [-1.91, 3.33, 6.57], [-3.83, 6.66, 8.06], [-1.91, 7.76, 8.82], [-1.91, 7.76, 11.17], [-3.83, 8.87, 11.95], [-3.84, 8.87, 14.29], [-3.84, 6.65, 15.08], [-3.84, 6.65, 17.43], [-1.92, 7.76, 18.21], [-1.92, 7.76, 20.56], [-3.84, 8.87, 21.35], [-3.84, 8.87, 23.7], [-3.84, 6.65, 24.48], [-3.87, 6.63, 26.82], [-1.97, 7.79, 27.56], [-2.1, 7.84, 29.89], [-3.91, 8.8, 31.16], [-3.83, 6.66, 6.57], [-9.2, -1.0, 45.37], [-7.92, 1.22, 45.38], [-5.56, 1.33, 44.26], [-3.24, -0.0, 44.26], [-5.68, -1.55, 44.43], [-5.63, 7.29, 43.27], [-7.66, -0.41, 43.26], [-5.06, -0.47, 41.92], [-3.75, 1.81, 41.92], [-6.34, 1.79, 41.9], [-2.46, -0.46, 41.9], [-7.7, -0.38, 40.5], [-5.59, 7.26, 40.51], [-5.68, -1.55, 39.55], [-3.28, 0.02, 39.5], [-5.53, 1.32, 39.5], [-7.93, 1.22, 38.41], [-9.2, -0.99, 38.42], [-6.81, -0.91, 37.36], [-6.47, 7.79, 37.35], [-4.4, 0.67, 37.27], [-2.37, -0.52, 36.28], [-6.43, 1.85, 36.31], [-3.79, 1.76, 34.92], [-5.02, -0.41, 34.94], [-7.56, -0.34, 35.01], [-5.71, 7.3, 34.94], [-6.49, 1.87, 33.46], [-2.36, -0.47, 33.53], [-4.47, 0.69, 32.57], [-6.3, 7.82, 32.5], [-6.83, -0.85, 32.68], [-6.64, 3.44, 45.37], [-5.36, 5.66, 45.38], [-3.0, 5.76, 44.26], [-10.28, 1.11, 44.26], [-3.12, 2.89, 44.43], [-1.15, 1.74, 43.27], [-5.1, 4.02, 43.26], [-2.5, 3.97, 41.92], [-1.18, 6.24, 41.92], [-3.78, 6.22, 41.9], [-9.5, 0.65, 41.9], [-5.14, 4.05, 40.5], [-1.11, 1.72, 40.51], [-3.12, 2.88, 39.55], [-10.32, 1.13, 39.5], [-2.97, 5.75, 39.5], [-5.37, 5.66, 38.41], [-6.64, 3.44, 38.42], [-4.24, 3.55, 37.34], [-2.02, 2.22, 37.34], [-1.83, 5.14, 37.26], [-9.46, 0.59, 36.29], [-3.84, 6.26, 36.24], [-1.21, 6.17, 34.84], [-2.5, 4.01, 34.93], [-5.12, 3.94, 34.94], [-1.21, 1.79, 34.94], [-3.91, 6.29, 33.53], [-9.41, 0.39, 33.52], [-1.81, 4.98, 32.59], [-2.04, 2.11, 32.58], [-4.25, 3.71, 32.59], [-4.08, 7.87, 45.37], [-0.88, 0.11, 45.38], [-10.04, 6.87, 44.26], [-7.72, 5.54, 44.26], [-10.16, 3.99, 44.43], [-8.19, 2.85, 43.27], [-2.54, 8.46, 43.26], [-9.54, 5.08, 41.92], [-8.23, 7.35, 41.92], [-8.9, -2.64, 41.9], [-6.94, 5.09, 41.9], [-2.58, 8.48, 40.5], [-8.15, 2.83, 40.51], [-10.16, 3.99, 39.55], [-7.76, 5.56, 39.5], [-10.01, 6.86, 39.5], [-0.89, 0.11, 38.41], [-4.08, 7.87, 38.42], [-1.7, 7.97, 37.29], [-9.04, 3.35, 37.31], [-8.91, 6.17, 37.26], [-6.87, 5.08, 36.29], [-8.97, -2.59, 36.26], [-8.26, 7.33, 34.96], [-9.48, 5.13, 34.84], [-2.46, 8.42, 34.85], [-8.28, 2.8, 34.92], [-9.0, -2.64, 33.63], [-6.82, 5.04, 33.46], [-8.76, 6.47, 32.58], [-8.75, 3.62, 32.56], [-1.8, 7.76, 32.44]], "largest_force_eV_per_A": 0.025}, "notes_on_the_results": {"warnings": ["Alone, the slab of Si has states deep in its gap, as a face that isn't fully reconstructed does. Its bare levels, the dipole and the work may therefore be far from a real surface's."]}, "run_times": ["structure search with the learned potential PET-MAD and D3 (232 atoms): 640 s on 16 vCPUs (AMD EPYC).", "r²SCAN+rVV10 potentials and edges of a bulk crystal in our DFT code (2 atoms): 5 s on 16 vCPUs (Intel Xeon).", "HSE06 band edges of a bulk crystal in our DFT code (2 atoms): 6 s on 16 vCPUs (Intel Xeon).", "r²SCAN+rVV10 relaxation of a slab in our DFT code, 7 runs (96 to 232 atoms): 87 to 1,052 s each on 16 vCPUs (AMD EPYC, Intel Xeon).", "r²SCAN+rVV10 single point of a slab in our DFT code, 3 runs (232 atoms): 328 to 442 s each on 60 vCPUs (AMD EPYC).", "r²SCAN+rVV10 single point of a slab in our DFT code, 4 runs (96 to 136 atoms): 80 to 203 s each on 16 vCPUs (AMD EPYC, Intel Xeon)."]}